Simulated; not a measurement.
{"material": "P-3m1 Ta₂C(0001) on F-43m ThNiSn(110)", "family": "metals on semiconductors and insulators", "design": {"substrate": "ThNiSn", "film": "Ta2C", "fit": 1}, "method": "One abrupt interface between two stoichiometric slabs in vacuum, at 0 K, with the film strained to the substrate. Indices are on the axes of each space group's standard setting. Each crystal was relaxed beforehand in r²SCAN+rVV10 in VASP. The learned potential PET-MAD ranked its faces and endings, and with D3 chose the arrangement, and but for magnetic metals and some other magnets set the film's thinning and inner displacements and each slab's far face, which DFT holds as they are. r²SCAN+rVV10 in our DFT code (PAW, 480 eV, dipole correction) relaxed up to 6 Å on each side of the interface, and the same atoms of each slab alone, for up to three pairs of endings. The values are those of the pair with the highest work of separation less the cost of its two cuts, which is the potential's less what the bare slabs gain in DFT. Band edges are those of the unstrained bulk crystals in HSE06, plus any spin–orbit shift from r²SCAN in VASP, lined up by the atoms' potentials in each slab's middle, and followed to the interface along any field there.", "check_against_measurements": {"summary": "The barriers were compared with published measurements on 249 pairs, whatever face was measured and with a pair's two barriers related by its measured gap, and were 0.45 eV off for electrons and 0.53 for holes (root mean square), with the largest misses on wide gaps. Their differences between two substrates under one metal beat predicting none, though for electrons only narrowly without the gaps of over 5 eV, but those between two metals on one substrate didn't: they were 0.44 eV off against 0.38, though 70% of those measured at 0.2 eV or more had the right sign. The works were compared with those of 62 pairs, mostly from liquid drops on ceramics or glass and then raised by 28% (the median by which the solid metals' calculated surface energies exceed their liquids' measured surface tensions), and were 0.76 J/m² too high on average, most of all on nitrides, SiC and diamond, and their differences were worse than predicting none (1.04 against 0.54 J/m²). The dipole is unchecked. Where two metals' barriers were calculated to differ by 0.65 eV or more, the measured difference was typically a third of that, so a ranking of metals is the calculation's, and may not hold in real contacts. The 25 electron barriers that were calculated at 0.6 eV or less, with 1.5 eV or more for holes, were 0.5 eV too low on average. About a fifth of the library was added after this comparison: most of its magnets, ordered alloys and semimetals, every crystal of over 24 atoms, and those with Pr, Nd or a noble gas. Eleven electron barriers with those metals, seven of them Cr's, were then 0.77 eV off, or 0.43 without Cr on BN, which was 2.2 eV too low. Three more were stopped unfinished.", "properties": {"electron barrier": {"bar": "missed, with an error in a change of substrate of 0.63 eV, against a bar of 0.40 and 1.31 for predicting no change", "least_change_taken_as_resolved": "0.65 eV"}, "hole barrier": {"bar": "missed, with an error in a change of substrate of 0.80 eV, against a bar of 0.40 and 1.71 for predicting no change", "least_change_taken_as_resolved": "0.8 eV"}}, "failed": {"a barrier's change between two metals on one substrate": "an error of 0.44 eV, against a bar of 0.40 and 0.38 for predicting no change", "work of separation": "an error in a change of 1.04 J/m², against a bar of 0.45 and 0.54 for predicting no change"}}, "known_limit": "Against measurements of liquid metals on crystals with a gap, this method's works of separation did worse than predicting no change. They are those of ideal, clean faces, and can be many times the measured ones, above all on diamond, SiC and nitrides. Our DFT code often warns that a k-mesh, which is shifted off Γ, lacks the crystal's symmetry. For 107 bulk crystals with that warning, the HSE06 gaps were within 0.1 eV of VASP's. Its effect on the slabs is untested.", "warnings": ["Nothing tests how far the two crystals would react in time, or whether this interface could be grown. Other faces, endings or oxygen contents can give very different values."], "caution": "Some of these results are doubtful; see the notes after them.", "substrate": {"formula": "ThNiSn", "space_group": "F-43m", "lattice_lengths_A": [6.542, 6.542, 6.542], "face": "(110)", "cells_in_the_ending": 1, "outer_planes_before_relaxing": "ThNiSn, ThNiSn at 2.3 Å", "on_the_relaxed_bare_face": "each element's outermost atom lies at a depth of 0.0 Å for Sn, 0.1 Å for Th and 0.3 Å for Ni", "hse06_gap_eV": 0.23, "r2scan_rvv10_gap_without_spin_orbit_coupling_eV": 0.43, "spin_orbit_coupling_included": true, "bare_ionisation_energy_eV": 3.73, "bare_electron_affinity_eV": 3.49}, "film": {"formula": "Ta2C", "space_group": "P-3m1", "lattice_lengths_A": [3.103, 3.103, 4.935], "face": "(0001)", "cells_in_the_ending": 1, "outer_planes_before_relaxing": "Ta, C at 1.3 Å, Ta at 2.5 Å", "on_the_relaxed_bare_face": "each element's outermost atom lies at a depth of 0.0 Å for Ta and 1.2 Å for C", "note": "The lattice lengths are the unstrained crystal's, and the bare levels the strained film's.", "bare_work_function_eV": 5.05}, "fit": "11 cells of Ta₂C(0001) on 3 of ThNiSn(110), with [5-4-10] along [1-1-2], in 90.8 Å² and 189 atoms; the film is strained by +2.8% and −3.6% in the plane and +0.6% along its normal", "values": {"electron_barrier_eV": -0.07, "hole_barrier_eV": 0.3, "work_of_separation_J_per_m2": 3.49, "shortest_distance_across_A": 2.56, "interface_dipole_eV": 1.63}, "standard_errors": {"electron_barrier_eV": 0.2, "hole_barrier_eV": 0.2, "interface_dipole_eV": 0.2}, "definitions": {"electron_barrier_eV": "The substrate's conduction edge less the Fermi level.", "hole_barrier_eV": "The Fermi level less the substrate's valence edge.", "work_of_separation_J_per_m2": "The energy to part the interface into two relaxed slabs, with the film still strained.", "shortest_distance_across_A": "The shortest distance between an atom of the substrate and one of the film.", "interface_dipole_eV": "How far joining raises the film's levels against the substrate's, from where a common vacuum level puts them.", "standard_errors": "Rough allowances for tied endings, a field in a slab, charge in r²SCAN's bands or a semimetal's gap on the k-mesh. They aren't statistical, and leave out the method's own error."}, "search": ["the learned potential PET-MAD, with D3's dispersion, relaxed 32 placings, and has a work of separation of 3.59 J/m² for this one", "ThNiSn ends, before relaxing and in one cell of its face, in ThNiSn, ThNiSn at 2.3 Å", "Ta₂C ends, before relaxing and in one cell of its face, in Ta, C at 1.3 Å, Ta at 2.5 Å"], "other_endings": [], "bonding": "shortest distance across 2.56 Å (Ta–Ni, the film's atom first); contacts within 1.17 times their covalent radii and 0.7 Å of both atoms' shortest: Ta–Ni 7.7 per nm² at 2.56–3.03 Å, Ta–Sn 8.8 per nm² at 2.83–3.39 Å, Ta–Th 7.7 per nm² at 3.03–3.50 Å", "structure": {"cell_A": [[4.626, 6.542, 0.0], [-9.252, 6.542, 0.0], [0.0, 0.0, 50.4]], "symbols": "Th Ni Sn Th Ni Sn Th Ni Sn Th Ni Sn Th Ni Sn Th Ni Sn Th Ni Sn Th Ni Sn Th Ni Sn Th Ni Sn Th Ni Sn Th Ni Sn Th Ni Sn Th Ni Sn Th Ni Sn Th Ni Sn Th Ni Sn Th Ni Sn Th Ni Sn Th Ni Sn Th Ni Sn Th Ni Sn Th Ni Sn Th Ni Sn Th Ni Sn Th Ni Sn Th Ni Sn Th Ni Sn Th Ni Sn Th Ni Sn Ta C Ta Ta C Ta Ta C Ta Ta C Ta Ta C Ta Ta C Ta Ta C Ta Ta C Ta Ta C Ta Ta C Ta Ta C Ta Ta C Ta Ta C Ta Ta C Ta Ta C Ta Ta C Ta Ta C Ta Ta C Ta Ta C Ta Ta C Ta Ta C Ta Ta C Ta Ta C Ta Ta C Ta Ta C Ta Ta C Ta Ta C Ta Ta C Ta Ta C Ta Ta C Ta Ta C Ta Ta C Ta Ta C Ta", "substrate_atoms": 90, "positions_from_the_learned_potential_A": [[-2.32, 9.89, 7.42], [-4.63, 8.15, 7.56], [-2.32, 6.66, 7.3], [-4.63, 6.57, 9.63], [-2.32, 11.43, 9.66], [-4.63, 3.31, 9.67], [-2.31, 9.81, 11.98], [-0.0, 8.18, 11.98], [-2.31, 6.54, 11.98], [-4.63, 13.08, 14.29], [-2.31, 11.45, 14.29], [-4.63, 9.81, 14.29], [-2.31, 9.81, 16.61], [-4.63, 8.18, 16.61], [-2.31, 6.54, 16.61], [-4.63, 6.54, 18.92], [-2.31, 11.45, 18.92], [-4.63, 9.81, 18.92], [-2.31, 9.81, 21.23], [-4.63, 8.18, 21.23], [-2.31, 6.54, 21.23], [-4.63, 6.54, 23.54], [-6.94, 4.91, 23.54], [-4.63, 9.81, 23.54], [-2.31, 9.84, 25.87], [-4.63, 8.15, 25.83], [-2.28, 6.56, 25.81], [-4.61, 6.47, 28.0], [-2.33, 11.41, 28.45], [-4.56, 9.68, 28.26], [2.31, 3.35, 7.42], [-0.0, 1.61, 7.56], [-6.95, 6.66, 7.3], [-0.0, 0.03, 9.63], [2.31, 4.89, 9.66], [-4.63, 9.85, 9.67], [2.31, 3.27, 11.98], [-4.63, 8.18, 11.98], [-6.94, 6.54, 11.98], [0.0, 6.54, 14.29], [2.31, 4.91, 14.29], [-0.0, 3.27, 14.29], [2.31, 3.27, 16.61], [-0.0, 1.64, 16.61], [-6.94, 6.54, 16.61], [0.0, 0.0, 18.92], [2.31, 4.91, 18.92], [-0.0, 3.27, 18.92], [-6.94, 9.81, 21.23], [0.0, 1.64, 21.23], [-6.94, 6.54, 21.23], [0.0, 0.0, 23.54], [2.31, 4.91, 23.54], [-0.0, 3.27, 23.54], [2.31, 3.29, 25.9], [-0.02, 1.62, 25.84], [-6.95, 6.56, 25.81], [-4.67, 12.91, 27.99], [2.36, 4.52, 28.58], [0.03, 3.05, 28.26], [-2.32, 3.35, 7.42], [-0.0, 8.15, 7.56], [2.31, 6.66, 7.3], [-0.0, 6.57, 9.63], [-2.32, 4.89, 9.66], [0.0, 3.31, 9.67], [-2.31, 3.27, 11.98], [-0.0, 1.64, 11.98], [2.31, 6.54, 11.98], [-4.63, 6.54, 14.29], [-2.31, 4.91, 14.29], [-4.63, 3.27, 14.29], [-2.31, 3.27, 16.61], [0.0, 8.18, 16.61], [2.31, 6.54, 16.61], [-0.0, 6.54, 18.92], [-2.31, 4.91, 18.92], [-4.63, 3.27, 18.92], [-2.31, 3.27, 21.23], [0.0, 8.18, 21.23], [2.31, 6.54, 21.23], [-0.0, 6.54, 23.54], [-2.31, 4.91, 23.54], [-4.63, 3.27, 23.54], [-2.32, 3.3, 25.92], [-0.01, 8.18, 25.83], [2.31, 6.58, 25.75], [0.07, 6.37, 28.0], [-2.31, 4.75, 28.55], [-0.06, 9.74, 28.23], [2.12, 7.42, 43.1], [3.24, 6.03, 41.82], [-0.68, 1.08, 40.56], [2.16, 7.46, 38.15], [3.28, 6.08, 36.88], [-0.64, 1.12, 35.62], [2.19, 7.5, 33.21], [3.34, 6.13, 31.96], [-0.57, 1.21, 30.75], [-2.92, 3.85, 43.1], [-1.81, 2.46, 41.82], [-1.1, 4.05, 40.56], [-2.89, 3.89, 38.15], [-1.76, 2.51, 36.88], [-1.06, 4.1, 35.62], [-2.87, 3.92, 33.19], [-1.74, 2.56, 31.94], [-1.03, 4.17, 30.71], [-0.4, 5.63, 43.1], [0.72, 4.24, 41.82], [1.42, 5.83, 40.56], [-0.36, 5.68, 38.15], [0.76, 4.29, 36.88], [1.46, 5.88, 35.62], [-0.32, 5.71, 33.2], [0.82, 4.32, 31.91], [1.57, 5.94, 30.71], [-5.87, 5.04, 43.1], [-4.75, 3.65, 41.82], [-4.04, 5.24, 40.56], [-5.83, 5.08, 38.15], [-4.71, 3.7, 36.88], [-4.01, 5.28, 35.62], [-5.81, 5.09, 33.19], [-4.69, 3.7, 31.93], [-3.95, 5.29, 30.72], [-3.34, 6.82, 43.1], [-2.23, 5.43, 41.82], [-1.52, 7.02, 40.56], [-3.31, 6.87, 38.15], [-2.19, 5.48, 36.88], [-1.48, 7.07, 35.62], [-3.28, 6.89, 33.22], [-2.15, 5.52, 31.97], [-1.48, 7.08, 30.7], [-0.82, 8.61, 43.1], [0.3, 7.22, 41.82], [1.0, 8.81, 40.56], [-0.78, 8.65, 38.15], [0.34, 7.27, 36.88], [1.04, 8.85, 35.62], [-0.77, 8.68, 33.2], [0.35, 7.3, 31.96], [1.08, 8.84, 30.7], [-4.18, 12.77, 43.1], [-3.07, 11.38, 41.82], [-6.99, 6.43, 40.56], [-8.77, 6.27, 38.15], [-3.03, 11.43, 36.88], [-6.95, 6.47, 35.62], [-8.73, 6.3, 33.21], [-2.98, 11.46, 31.93], [-6.91, 6.52, 30.68], [-6.29, 8.01, 43.1], [-5.17, 6.62, 41.82], [-4.46, 8.21, 40.56], [-6.25, 8.06, 38.15], [-5.13, 6.67, 36.88], [-4.43, 8.26, 35.62], [-6.23, 8.09, 33.2], [-5.1, 6.68, 31.97], [-4.39, 8.26, 30.76], [-3.76, 9.8, 43.1], [-2.65, 8.41, 41.82], [-1.94, 10.0, 40.56], [-3.73, 9.84, 38.15], [-2.61, 8.46, 36.88], [-1.9, 10.04, 35.62], [-3.7, 9.87, 33.19], [-2.57, 8.48, 31.94], [-1.88, 10.09, 30.61], [0.02, 2.66, 43.1], [-8.11, 7.81, 41.82], [1.84, 2.86, 40.56], [0.06, 2.7, 38.15], [-8.07, 7.86, 36.88], [1.88, 2.91, 35.62], [0.1, 2.75, 33.2], [-8.03, 7.91, 31.94], [1.97, 2.96, 30.59], [2.54, 4.44, 43.1], [-5.59, 9.6, 41.82], [-4.88, 11.19, 40.56], [2.58, 4.49, 38.15], [-5.55, 9.64, 36.88], [-4.85, 11.23, 35.62], [2.61, 4.52, 33.19], [-5.52, 9.69, 31.93], [-4.8, 11.29, 30.69]], "relaxed_positions_A": [[-2.32, 9.89, 7.42], [-4.63, 8.15, 7.56], [-2.32, 6.66, 7.3], [-4.63, 6.57, 9.63], [-2.32, 11.43, 9.66], [-4.63, 3.31, 9.67], [-2.31, 9.81, 11.98], [0.0, 8.18, 11.98], [-2.31, 6.54, 11.98], [-4.63, 13.08, 14.29], [-2.31, 11.45, 14.29], [-4.63, 9.81, 14.29], [-2.31, 9.81, 16.61], [-4.63, 8.18, 16.61], [-2.31, 6.54, 16.61], [-4.63, 6.54, 18.92], [-2.31, 11.45, 18.92], [-4.63, 9.81, 18.92], [-2.31, 9.81, 21.23], [-4.63, 8.18, 21.23], [-2.31, 6.54, 21.23], [-4.63, 6.54, 23.54], [-6.94, 4.91, 23.54], [-4.63, 9.81, 23.54], [-2.32, 9.84, 25.87], [-4.64, 8.18, 25.81], [-2.29, 6.56, 25.82], [-4.63, 6.46, 28.02], [-2.36, 11.39, 28.45], [-4.56, 9.65, 28.29], [2.31, 3.35, 7.42], [-0.0, 1.61, 7.56], [-6.95, 6.66, 7.3], [-0.0, 0.03, 9.63], [2.31, 4.89, 9.66], [-4.63, 9.85, 9.67], [2.31, 3.27, 11.98], [-4.63, 8.18, 11.98], [-6.94, 6.54, 11.98], [0.0, 6.54, 14.29], [2.31, 4.91, 14.29], [0.0, 3.27, 14.29], [2.31, 3.27, 16.61], [0.0, 1.64, 16.61], [-6.94, 6.54, 16.61], [0.0, 0.0, 18.92], [2.31, 4.91, 18.92], [0.0, 3.27, 18.92], [-6.94, 9.81, 21.23], [0.0, 1.64, 21.23], [-6.94, 6.54, 21.23], [0.0, 0.0, 23.54], [2.31, 4.91, 23.54], [0.0, 3.27, 23.54], [2.31, 3.28, 25.91], [0.01, 1.66, 25.84], [-6.96, 6.56, 25.81], [-4.69, 12.88, 27.98], [2.3, 4.51, 28.59], [-0.01, 2.98, 28.31], [-2.32, 3.35, 7.42], [-0.0, 8.15, 7.56], [2.31, 6.66, 7.3], [-0.0, 6.57, 9.63], [-2.32, 4.89, 9.66], [0.0, 3.31, 9.67], [-2.31, 3.27, 11.98], [0.0, 1.64, 11.98], [2.31, 6.54, 11.98], [-4.63, 6.54, 14.29], [-2.31, 4.91, 14.29], [-4.63, 3.27, 14.29], [-2.31, 3.27, 16.61], [0.0, 8.18, 16.61], [2.31, 6.54, 16.61], [0.0, 6.54, 18.92], [-2.31, 4.91, 18.92], [-4.63, 3.27, 18.92], [-2.31, 3.27, 21.23], [0.0, 8.18, 21.23], [2.31, 6.54, 21.23], [0.0, 6.54, 23.54], [-2.31, 4.91, 23.54], [-4.63, 3.27, 23.54], [-2.34, 3.3, 25.94], [0.0, 8.19, 25.81], [2.31, 6.59, 25.72], [0.1, 6.27, 28.0], [-2.37, 4.73, 28.59], [-0.09, 9.69, 28.24], [2.1, 7.41, 43.11], [3.22, 6.02, 41.84], [-0.7, 1.07, 40.58], [2.14, 7.46, 38.16], [3.26, 6.07, 36.9], [-0.66, 1.12, 35.64], [2.21, 7.51, 33.21], [3.36, 6.14, 31.97], [-0.56, 1.22, 30.74], [-2.94, 3.84, 43.11], [-1.83, 2.46, 41.84], [-1.12, 4.04, 40.58], [-2.91, 3.89, 38.16], [-1.78, 2.5, 36.9], [-1.08, 4.09, 35.64], [-2.86, 3.92, 33.19], [-1.71, 2.58, 31.96], [-1.01, 4.19, 30.72], [-0.42, 5.63, 43.11], [0.7, 4.24, 41.84], [1.4, 5.83, 40.58], [-0.38, 5.67, 38.16], [0.74, 4.29, 36.9], [1.44, 5.88, 35.64], [-0.31, 5.72, 33.21], [0.83, 4.34, 31.93], [1.57, 5.97, 30.74], [-5.89, 5.03, 43.11], [-4.77, 3.64, 41.84], [-4.06, 5.23, 40.58], [-5.85, 5.08, 38.16], [-4.73, 3.69, 36.9], [-4.03, 5.28, 35.64], [-5.8, 5.1, 33.19], [-4.67, 3.71, 31.92], [-3.93, 5.31, 30.74], [-3.36, 6.82, 43.11], [-2.25, 5.43, 41.84], [-1.54, 7.02, 40.58], [-3.33, 6.86, 38.16], [-2.21, 5.48, 36.9], [-1.5, 7.06, 35.64], [-3.27, 6.91, 33.23], [-2.14, 5.53, 31.99], [-1.46, 7.09, 30.73], [-0.84, 8.6, 43.11], [0.28, 7.21, 41.84], [0.98, 8.8, 40.58], [-0.8, 8.65, 38.16], [0.32, 7.26, 36.9], [1.02, 8.85, 35.64], [-0.75, 8.69, 33.19], [0.37, 7.32, 31.97], [1.12, 8.85, 30.68], [-4.2, 12.77, 43.11], [-3.09, 11.38, 41.84], [-7.01, 6.42, 40.58], [-8.79, 6.27, 38.16], [-3.05, 11.42, 36.9], [-6.97, 6.47, 35.64], [-8.72, 6.31, 33.2], [-2.96, 11.47, 31.93], [-6.88, 6.52, 30.7], [-6.31, 8.01, 43.11], [-5.19, 6.62, 41.84], [-4.48, 8.21, 40.58], [-6.27, 8.05, 38.16], [-5.15, 6.67, 36.9], [-4.45, 8.25, 35.64], [-6.22, 8.1, 33.2], [-5.08, 6.69, 32.0], [-4.37, 8.27, 30.76], [-3.78, 9.79, 43.11], [-2.67, 8.4, 41.84], [-1.96, 9.99, 40.58], [-3.75, 9.84, 38.16], [-2.63, 8.45, 36.9], [-1.92, 10.04, 35.64], [-3.69, 9.88, 33.18], [-2.56, 8.5, 31.95], [-1.89, 10.09, 30.6], [0.0, 2.65, 43.11], [-8.13, 7.81, 41.84], [1.82, 2.86, 40.58], [0.04, 2.7, 38.16], [-8.09, 7.86, 36.9], [1.86, 2.9, 35.64], [0.11, 2.75, 33.19], [-8.01, 7.91, 31.94], [1.97, 2.97, 30.6], [2.52, 4.44, 43.11], [-5.61, 9.59, 41.84], [-4.9, 11.18, 40.58], [2.56, 4.48, 38.16], [-5.57, 9.64, 36.9], [-4.87, 11.23, 35.64], [2.62, 4.52, 33.19], [-5.51, 9.7, 31.93], [-4.79, 11.31, 30.7]], "largest_force_eV_per_A": 0.044}, "notes_on_the_results": {"warnings": ["Alone, the slab of ThNiSn has states deep in its gap, as a face that isn't fully reconstructed does. Its bare levels, the dipole and the work may therefore be far from a real surface's, and so may the line-up where the crystals hardly bond.", "The Fermi level has reached r²SCAN's own conduction band, whose carriers hold it back, so the barriers are less sure. The edges are read just behind the relaxed atoms.", "A negative barrier's size isn't reliable, since the edges were corrected after the charge had settled, and the k-mesh misses the band's extremum. It means that there is little or no barrier, and that the other is about the gap."]}, "run_times": ["structure search with the learned potential PET-MAD and D3 (189 atoms): 230 s on 16 vCPUs (AMD EPYC).", "r²SCAN+rVV10 potentials and edges of a bulk crystal in our DFT code (3 atoms): 6 s on 16 vCPUs (AMD EPYC).", "HSE06 band edges of a bulk crystal in our DFT code (3 atoms): 14 s on 16 vCPUs (AMD EPYC).", "r²SCAN+rVV10 relaxation of a slab in our DFT code, 3 runs (90 to 189 atoms): 99 to 768 s each on 16 vCPUs (AMD EPYC).", "r²SCAN+rVV10 single point of a slab in our DFT code (189 atoms): 473 s on 60 vCPUs (Intel Xeon).", "r²SCAN+rVV10 single point of a slab in our DFT code, 2 runs (90 to 99 atoms): 180 to 216 s each on 16 vCPUs (AMD EPYC)."]}